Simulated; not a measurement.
{"formula": "KGd2NbO6", "space_group": "C2/m", "property": "Bader charges", "method": {"name": "r²SCAN, with Bader's analysis of the density", "program": "our DFT code", "known_error": "In our tests on over 100 crystals, our DFT code's and VASP's mean charges of an element differed by 0.01 e in the median, and by about 0.3 e at most, in perchlorates, where our DFT code's match a calculation with all the electrons."}, "notes": ["Sites are numbered by element in the order of the structure's list, and are given only where an element's atoms differ by 0.05 e or more.", "A Bader charge is not an oxidation state: in a salt it's usually smaller, and in an alloy it also counts how the atoms share the space.", "Our own script averages the atoms' charges, and gives any maximum of the density on a bond between two like atoms of a non-metal or metalloid to those atoms.", "The remaining notes are on the crystal's structure and ground state.", "In a wide-gap oxide of Ti, V, Nb, Ta, Mo or W, the gap in r²SCAN is typically 0 to 15% below the measured edge of absorption, by our tests.", "r²SCAN can choose the wrong magnetic order, or give one to a crystal that really has none."], "structure": {"cell": {"a": 12.379, "b": 5.614, "c": 8.597, "beta": 105.76}, "sites": [["K", "4i", 0.1156, 0, 0.4775], ["Gd", "4i", 0.1283, 0, 0.9307], ["Gd", "4i", 0.4126, 0, 0.7993], ["Nb", "4i", 0.3408, 0, 0.2971], ["O", "4g", 0, 0.2501, 0], ["O", "4i", 0.328, 0, 0.5051], ["O", "8j", 0.0476, 0.2648, 0.7111], ["O", "8j", 0.2333, 0.2366, 0.1659]], "relaxed_in": "r²SCAN", "starting_structure": "a guess, made by putting other elements into another crystal's structure, and relaxing or resizing it with learned potentials"}, "values": {"mean_charges_e": {"K": 0.83, "Gd": 2.18, "Nb": 2.72, "O": -1.32}, "charges_of_unlike_sites_e": {"O1": -1.37, "O2": -1.24, "O3": -1.29, "O4": -1.36}, "mean_basin_volumes_Å3": {"K": 17.1, "Gd": 14.6, "Nb": 10.3, "O": 14.5}}, "ground_state": {"method": "r²SCAN", "program": "our DFT code", "energy_above_hull_meV_per_atom": 0, "magnetic_order": "antiferromagnetic"}, "run_times": {"this_property": ["Our DFT code, r²SCAN single point with Bader charges (20 atoms, 162 k-points, spin-polarised): 91 s on 16 vCPUs (Intel Xeon)."]}}